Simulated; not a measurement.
{"formula": "Sr3LaCu2O8", "space_group": "Amm2", "property": "magnetic ground state among collinear orders", "method": {"name": "r²SCAN", "program": "dft", "known_error": "On oxides and halides that come out as metals without a U in our tests, it told rightly whether a magnet has a net moment or is an antiferromagnet in 25 of 44, and gave moments to 32 of 38 that have no magnetic order. Its competing phases and elements may have used any of our builds. Put on one zero, their energies agreed within 0.13 meV per atom in nine of ten, but about one magnetic run in fifty ended in another state."}, "caution": "Some of these results are doubtful; see the notes after them.", "values": {"magnetic_order": "none", "kind_of_order_is_decided_in_this_method": true, "net_moment_μB_per_formula_unit": 0.0}, "structure": {"cell": {"a": 5.446, "b": 5.45, "c": 12.276}, "sites": [["Sr", "2a", 0, 0, 0], ["Sr", "2a", 0, 0, 0.2795], ["Sr", "2b", 0.5, 0, 0.4963], ["La", "2b", 0.5, 0, 0.7763], ["Cu", "2a", 0, 0, 0.637], ["Cu", "2b", 0.5, 0, 0.1363], ["O", "2a", 0, 0, 0.4804], ["O", "2a", 0, 0, 0.7971], ["O", "2b", 0.5, 0, 0.296], ["O", "2b", 0.5, 0, 0.9719], ["O", "8f", 0.2543, 0.2465, 0.6405]], "relaxed_in": "r²SCAN", "starting_structure": "a guess, made by putting other elements into another crystal's structure, and relaxing or resizing it with learned potentials"}, "ground_state": {"method": "r²SCAN", "program": "dft", "energy_above_hull_meV_per_atom": 11}, "notes_on_the_results": {"notes": ["Weak moments appear on a coarse mesh of k-points, but not on the finest.", "By the formula's charges, there are holes on its Cu or its anions, which r²SCAN may spread too far. So the real crystal may have moments or a gap, as most other salts with such holes do in our calculations."]}}